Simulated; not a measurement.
{"formula": "Zr2Ag4Zn3", "space_group": "Fmmm", "property": "plasma frequency and Fermi velocity", "method": {"name": "r²SCAN", "program": "The DFT code and BoltzTraP2 26.3.1", "known_error": "In our tests on 28 metals, its plasma frequencies missed the measured ones by 13% in the median and were mostly too high, most of all in the magnets Fe and FeSn, at 1.7 and 2.6 times the measured."}, "notes": ["BoltzTraP2 interpolated the bands from 4163 irreducible k-points. The sums over the Fermi surface are at 300 K, without spin–orbit coupling. The plasma frequency is Drude's, unscreened. All electrons are taken to have one mean free path λ, which isn't calculated. Correlations that make electrons heavier are left out."], "structure": {"cell": {"a": 5.006, "b": 8.999, "c": 13.497}, "sites": [["Zr", "8i", 0, 0, 0.3777], ["Ag", "16m", 0, 0.1573, 0.1736], ["Zn", "4a", 0, 0, 0], ["Zn", "8e", 0.25, 0.25, 0]], "relaxed_in": "r²SCAN", "starting_structure": "a guess, made by putting other elements into another crystal's structure, and relaxing or resizing it with learned potentials"}, "values": {"plasma_frequency_eV": 3.39, "rms_fermi_velocity_1e5_m_per_s": 4.17, "resistivity_times_mean_free_path_1e-16_ohm_m2": 19.7, "lowest_plasma_frequency_eV": 3.32, "highest_plasma_frequency_eV": 3.5, "resistivity_times_mean_free_path_along_best_axis_1e-16_ohm_m2": 18.9, "resistivity_times_mean_free_path_along_worst_axis_1e-16_ohm_m2": 20.9}, "ground_state": {"method": "r²SCAN", "program": "dft", "energy_above_hull_meV_per_atom": 3, "magnetic_order": "none"}, "notes_on_the_results": {"notes": ["The plasma frequency is 3.50 eV along b, 3.33 along c and 3.32 along a, with a root mean square of 3.39. On their own k-mesh, these sums have 0.43 states per eV and atom at the Fermi level.", "The resistivity times λ is 18.9 × 10⁻¹⁶ Ω m² along b, 19.4 along a and 20.9 along c, with a harmonic mean of 19.7."]}, "run_times": {"this_property": ["r²SCAN single point with band energies (9 atoms, 324 k-points, bands at 97 k-points): 20 s on 4 vCPUs (AMD EPYC).", "r²SCAN single point with band energies, 9 runs (9 atoms, 324 k-points): from 13 s (bands at 320 k-points) to 46 s (bands at 1,388 k-points) on 16 vCPUs (AMD EPYC), summing to 3.8 min.", "BoltzTraP2, band interpolation and Boltzmann transport, 4 runs (9 atoms, 5 bands): from 5 s (97 irreducible k-points) to 20 s (1,620 irreducible k-points) on 4 vCPUs (AMD EPYC), summing to 40 s.", "BoltzTraP2, band interpolation and Boltzmann transport (9 atoms, 5 bands, 4,163 irreducible k-points): 68 s on 32 vCPUs (AMD EPYC).", "r²SCAN single point with band energies (9 atoms, 324 k-points, bands at 320 k-points): 17 s on 16 vCPUs (AMD EPYC).", "Together these used 1.8 vCPU-hours."]}}